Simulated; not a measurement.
{"formula": "Rh2NiSn", "space_group": "I4/mmm", "property": "Bader charges", "method": {"name": "r²SCAN, with Bader's analysis of the density", "program": "our DFT code", "known_error": "In our tests on over 100 crystals, our DFT code's and VASP's mean charges of an element differed by 0.01 e in the median, and by about 0.3 e at most, in perchlorates, where our DFT code's match a calculation with all the electrons."}, "notes": ["A Bader charge is not an oxidation state: in a salt it's usually smaller, and in an alloy it also counts how the atoms share the space.", "Our own script averages the atoms' charges, and gives any maximum of the density on a bond between two like atoms of a non-metal or metalloid to those atoms.", "Electrons between the atoms, as in an electride, count as an atom's unless the density has a maximum there.", "The values leave out spin–orbit coupling.", "The remaining notes are on the crystal's structure and ground state.", "r²SCAN can give a metal moments that are too large, or that the real one lacks, and can choose the wrong order."], "structure": {"cell": {"a": 4.082, "c": 6.947}, "sites": [["Rh", "4d", 0, 0.5, 0.25], ["Ni", "2a", 0, 0, 0], ["Sn", "2b", 0, 0, 0.5]], "relaxed_in": "r²SCAN", "starting_structure": "a guess, made by putting other elements into another crystal's structure, and relaxing or resizing it with learned potentials"}, "values": {"mean_charges_e": {"Rh": -0.51, "Ni": 0.22, "Sn": 0.8}, "mean_basin_volumes_Å3": {"Rh": 16.1, "Ni": 11.2, "Sn": 14.4}}, "ground_state": {"method": "r²SCAN", "program": "our DFT code", "energy_above_hull_meV_per_atom": 0, "magnetic_order": "ferromagnetic"}, "run_times": {"this_property": ["Our DFT code, r²SCAN single point with Bader charges (4 atoms, 3,888 k-points, spin-polarised): 84 s on 4 vCPUs (AMD EPYC)."]}}